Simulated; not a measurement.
{"reaction": "HfCl4 + CH3CH(CH3)OH → Hf(CH3CH(CH3)O)Cl3 + HCl", "what": "Protolysis in the gas: the CH3CH(CH3)O of CH3CH(CH3)OH takes the place of Cl on Hf, and that leaves with its H.", "abbreviations": {"CH3CH(CH3)O": "isopropoxide"}, "about": "One reaction of two uncharged molecules in the gas. The first is a precursor for atomic layer or chemical vapour deposition, a fragment of one or the product of its earlier exchanges, and the other a co-reactant, etchant, by-product or radical that it may meet. Such reactions run where doses overlap, and are only analogues of those on a surface. The reaction was listed by rule, so the same pair may react faster in another way, and its molecules may never have been made. Each is taken as a monomer, though some, such as BH3 and many of Al's, dimerise. Formulas show which atoms are joined, and no multiple bonds.", "method": {"program": "PySCF 2.15.1, in Gaussian basis sets with density fitting. Elements beyond Kr have scalar-relativistic core potentials, and lighter ones no relativity.", "search": "The learned potential OrbMol-v2 searched each molecule's shapes, conformers and spins. It sought the path from random guesses with the bonds half made, and by drawing the free molecules together, and followed each saddle down on both sides. Isomers of one complex are taken to interconvert freely.", "structures": "The lowest few forms of each molecule and the lowest path's saddles were relaxed in ωB97X-D3(BJ), in def2-TZVP with def2-SVP on C and H. So were that path's intermediates, and the reactants' complex and the deepest one where the potential binds them by over 34 kJ/mol, in one whole spin. That functional also gave the harmonic vibrations (by finite differences), the dipoles, the Mayer bond orders and the Hirshfeld charges, whose free atoms are spherical, spin-restricted Hartree–Fock ones.", "energies": "Single points on those structures in def2-TZVPD, with no counterpoise correction. ωB97M-V is the main method, and each molecule has the spin that is lowest in it. Open shells are unrestricted, and so is a singlet saddle, pair's complex or molecule with a partly filled d shell, where ωB97X-D3(BJ) finds that lower. Those states were tested for stability only in that functional, from which the others start. The d⁰ molecules of Cr, Ru and Os were tested too, unless a doubt says otherwise, but are taken as open shells only where all four functionals prefer that by 8 kJ/mol or more, since exact exchange favours it. Other singlet molecules are restricted and untested. r²SCAN has no exact exchange, and usually puts barriers too low. Spin–orbit coupling is left out, but for the levels of free O, OH and halogen atoms, which are from separate first-order PBE0 runs in our DFT code.", "CCSD(T)": "On restricted Hartree–Fock orbitals with a frozen core, in def2-TZVPP, plus MP2's change on going to def2-QZVPP. It isn't extrapolated to a complete basis. Transition metals' outer s and p shells, and the d shells of Ga to Br and In to I, are correlated in these valence bases with no counterpoise correction, which overbinds their saddles and complexes (by up to 26 kJ/mol, or 39%, in a few tests in MP2).", "thermal_terms": "Ideal gases at 1 bar, of rigid rotors with unscaled harmonic vibrations, each in one conformer. The entropy of modes under about 100 cm⁻¹ is damped by Grimme's formula. All the methods share these terms.", "rates": "Transition-state theory from the free reactants over each saddle, with Eckart's tunnelling. That is in series with their meeting, as hard spheres 5 Å across, and with the products' parting, by detailed balance with such a meeting (or for a single product, with its falling apart at kT/h). They're forward rates, in the limit of high pressure, with any complex in a steady state. An error of 10 kJ/mol changes one eightfold at 300 °C. The shared entropies' error can be tenfold too, and isn't in the spread."}, "known_errors": ["Against measurements on small molecules, ωB97M-V missed three of our five marks. Its reaction enthalpies are off by 7 kJ/mol on average (8%) in 27 cases with no transition metal, which passed, and by 20 (24%) in 14 with one, which missed. Its 16 rates of abstraction are off threefold on average, which passed. Its 12 other rates are off twentyfold, and their changes between like cases by 106%, which missed. The worst are its only two of transition metals: Ti(NMe2)4 with NH3 is ten million times too slow, for no known reason, and Fe(CO)4 with H2, which changes spin, 20,000 times too fast. Its 20 activation energies are off by 7 kJ/mol (42%), which missed. In that order CCSD(T), which lacks that Ti case, is off by 6%, 16%, elevenfold, eightfold and 21%. Four more cases have no calculated rate. Nearly all the rates are of silanes and germanes, and none is of Mo, W, Ru, Rh or Ir, nor of an exchange between centres, a silylation, an addition to an oxo or a transfer of O.", "In 47 random cases with a rate, most of them small, a separate search from other random starts gave one over ten times higher in 1 (2%), by 300,000 times, and over ten times lower in 2.", "DFT refines only the potential's lowest saddle for a stage, unless that fails. "], "molecules": {"HfCl4": {"spin": "singlet", "reacting_bonds": ["Hf–Cl 2.31 Å, order 1.17"], "charges_e": ["Hf +0.66"], "dipole_D": 0.0, "symmetry_number": 12}, "CH3CH(CH3)OH": {"spin": "singlet", "reacting_bonds": ["H–O 0.96 Å, order 0.98"], "dipole_D": 1.7, "symmetry_number": 1}, "Hf(CH3CH(CH3)O)Cl3": {"spin": "singlet", "reacting_bonds": ["Hf–O 1.87 Å, order 1.19"], "charges_e": ["Hf +0.70"], "dipole_D": 3.82, "symmetry_number": 1}, "HCl": {"spin": "singlet", "reacting_bonds": ["H–Cl 1.28 Å, order 0.99"], "dipole_D": 1.26, "symmetry_number": 1}}, "reaction_enthalpy_at_298_K_kJ_mol": {"ωB97M-V": -11.9, "PW6B95-D3(BJ)": -9.2, "PBE0-D3(BJ)": -7.0, "r²SCAN-D4": -8.6, "CCSD(T)": -15.6, "range": "8.6 kJ/mol, 82% of their mean size", "signs": "agree"}, "of_which_zero_point_kJ_mol": -11.4, "reaction_entropy_at_298_K_J_mol_K": -1.6, "ωB97M-V_reaction_free_energy_at_1_bar_kJ_mol": {"100 °C": -10.5, "200 °C": -9.3, "300 °C": -8.0, "400 °C": -6.8}, "paths": [{"whole_spin": "singlet", "tries": 176, "path": "The lowest found. A lower one may exist.", "stages": [{"saddle_between": "the reactants' complex and the products' complex, by descents on the potential, whose saddle is like this one", "imaginary_mode_cm-1": "338i", "enthalpy_over_the_free_reactants_at_298_K_kJ_mol": {"ωB97M-V": -9.9, "PW6B95-D3(BJ)": -5.2, "PBE0-D3(BJ)": -10.8, "r²SCAN-D4": -16.3, "CCSD(T)": -12.1, "range": "11.1 kJ/mol, 102% of their mean size", "signs": "agree"}, "of_which_zero_point_kJ_mol": -9.5, "entropy_at_298_K_J_mol_K": -163.6, "parting": ["Hf–Cl 2.77 Å, order 0.39", "H–O 1.44 Å, order 0.18"], "forming": ["Hf–O 1.99 Å, order 0.87", "H–Cl 1.40 Å, order 0.71"], "charge_on_the_first_reactants_atoms_e": -0.05, "structure_Å": "Hf 0.00 0.00 0.00; Cl -2.28 0.15 0.50; Cl 0.02 -1.64 -1.67; Cl 0.90 -0.62 2.07; Cl 2.56 0.70 -0.81; C -0.48 3.65 1.01; H 0.56 3.86 1.28; H -1.06 4.58 1.12; H -0.89 2.91 1.71; C -0.57 3.14 -0.43; H -1.62 2.90 -0.67; C -0.03 4.12 -1.45; H -0.08 3.70 -2.47; H 1.02 4.37 -1.23; H -0.61 5.06 -1.43; O 0.17 1.91 -0.53; H 1.57 1.69 -0.80"}], "lowest_complexes_found": [{"what": "the reactants' complex", "enthalpy_over_the_free_reactants_at_298_K_kJ_mol": {"ωB97M-V": -93.3, "PW6B95-D3(BJ)": -87.7, "PBE0-D3(BJ)": -86.1, "r²SCAN-D4": -87.2, "range": "7.2 kJ/mol, 8% of their mean size", "signs": "agree"}, "entropy_at_298_K_J_mol_K": -162.9, "parting": ["Hf–Cl 2.37 Å, order 1.00", "H–O 0.97 Å, order 0.94"], "forming": ["Hf–O 2.27 Å, order 0.35", "H–Cl 2.65 Å, order 0.02"], "charge_on_the_first_reactants_atoms_e": -0.25}]}], "rates": {"°C": [100, 200, 300, 400], "log10_rate_constant_cm3_per_molecule_and_s": {"ωB97M-V": [-13.7, -13.9, -14.0, -14.1], "PW6B95-D3(BJ)": [-14.4, -14.4, -14.5, -14.5], "PBE0-D3(BJ)": [-13.6, -13.8, -14.0, -14.0], "r²SCAN-D4": [-12.8, -13.2, -13.5, -13.6], "CCSD(T)": [-13.4, -13.7, -13.8, -13.9], "range": [1.6, 1.2, 1.0, 0.9]}, "ωB97M-V_log10_chance_per_collision": [-4.2, -4.5, -4.6, -4.7], "ωB97M-V_limited_at_300_°C_by": "a saddle", "ωB97M-V_tunnelling_factor_at_the_highest_saddle": [1.0, 1.0, 1.0, 1.0]}, "run_times": ["search over shapes, conformers and spins, with the learned potential OrbMol-v2, 4 runs (2 to 15 atoms): 10 to 46 s each on 4 vCPUs (AMD EPYC).", "ωB97X-D3(BJ) relaxations and vibrations, and single points in four functionals, in PySCF, 2 runs (5 to 15 atoms): 181 to 993 s each on 8 vCPUs (AMD EPYC).", "ωB97X-D3(BJ) relaxations and vibrations, and single points in four functionals, in PySCF, 2 runs (2 to 12 atoms): 8 to 201 s each on 4 vCPUs (AMD EPYC).", "search for a reaction's path, with the learned potential OrbMol-v2, 2 runs (17 atoms): 528 to 586 s each on 16 vCPUs (AMD EPYC).", "ωB97X-D3(BJ) saddle search and vibrations, and single points in four functionals, in PySCF (17 atoms): 1,046 s on 16 vCPUs (Intel Xeon).", "ωB97X-D3(BJ) relaxation of a complex, its vibrations, and single points in four functionals, in PySCF (17 atoms): 1,677 s on 16 vCPUs (AMD EPYC).", "CCSD(T) in a triple-zeta basis, and MP2 in that and a quadruple-zeta one, in PySCF, 2 runs (15 to 17 atoms): 3,204 to 5,093 s each on 32 vCPUs (AMD EPYC).", "CCSD(T) in a triple-zeta basis, and MP2 in that and a quadruple-zeta one, in PySCF, 2 runs (5 to 12 atoms): 253 to 256 s each on 8 vCPUs (AMD EPYC, Intel Xeon).", "CCSD(T) in a triple-zeta basis, and MP2 in that and a quadruple-zeta one, in PySCF (2 atoms): 4 s on 4 vCPUs (AMD EPYC)."]}